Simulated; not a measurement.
{"formula": "Fr4P2S6", "space_group": "C2/m", "property": "relaxed structure and formation energy", "method": {"name": "r²SCAN+rVV10", "program": "dft", "known_error": "On compounds with a large volume per atom in our tests, it missed measured formation enthalpies by 0.06 eV per atom and volumes by 1.7% on average."}, "notes": ["A learned potential took the relaxation's first steps, and DFT finished it. No distortion of lower symmetry was looked for, except any that an order of spins or orbitals brings, so the crystal may be unstable against one.", "The values with spin–orbit coupling rest on a further run, with no atom moved. All the others leave it out.", "The hull is built from a list of measured and predicted phases of these elements, in the same method. Most of those were relaxed by a learned potential and then loosely by DFT, which in a few left the potential's cell as it was.", "A label such as Fr1 counts that element's sites, in the structure's order.", "Our list of phases has no other structure of this formula, so none was compared.", "Nearly all the compounds of Fr from which the hull is built are copies of like elements' compounds, so a missing competing phase is likelier than usual.", "Francium has no stable isotope, so this crystal is radioactive.", "The gap in r²SCAN+rVV10 is typically 20 to 30% too narrow, by our tests."], "values": {"formation_energy_eV_per_atom": -1.044, "energy_above_hull_meV_per_atom": 44, "band_gap_eV": 3.02, "gap_is_direct": false, "least_direct_gap_eV": 3.06, "density_g_per_cm3": 4.23, "volume_Å3_per_atom": 37.51, "magnetic_order": "none", "formation_energy_with_spin_orbit_eV_per_atom": -1.046, "band_gap_with_spin_orbit_eV": 3.01, "least_direct_gap_with_spin_orbit_eV": 3.05, "dimensions_of_bonding": 3, "is_polar": false, "nearest_neighbours_Å": {"P–S": 2.03, "Fr–S": 3.51}, "neighbours": {"Fr1": "6 S (2 at 3.51, 2 at 3.59 and 2 at 3.61 Å)", "Fr2": "6 S (2 at 3.53, 2 at 3.58 and 2 at 3.65 Å)", "P": "3 S at 2.03 Å and 1 P at 2.31 Å", "S1": "1 P at 2.03 Å and 4 Fr (2 at 3.53 and 2 at 3.59 Å)", "S2": "1 P at 2.03 Å and 4 Fr at 3.51 to 3.65 Å"}, "lowest_mixture_of_other_formulas": [{"formula": "Fr3PS4", "space_group": "Pnma", "share_of_atoms": 0.8, "formation_energy_eV_per_atom": -1.189, "structure_is_by_analogy": true}, {"formula": "Fr2P2S6", "space_group": "Immm", "share_of_atoms": 0.167, "formation_energy_eV_per_atom": -0.819, "structure_is_by_analogy": true}, {"formula": "P", "share_of_atoms": 0.033}], "energy_above_that_mixture_meV_per_atom": 44}, "structure": {"cell": {"a": 8.474, "b": 13.127, "c": 8.591, "beta": 109.63}, "sites": [["Fr", "4g", 0, 0.1532, 0], ["Fr", "4h", 0, 0.2949, 0.5], ["P", "4i", 0.445, 0, 0.8575], ["S", "4i", 0.3554, 0, 0.2225], ["S", "8j", 0.1972, 0.3725, 0.2097]], "relaxed_in": "r²SCAN+rVV10", "before_relaxation": {"source": "a guess, made by putting other elements into another crystal's structure, with its cell estimated from like compounds, by learned potentials and a fit to DFT's volumes", "space_group": "C2/m", "cell": {"a": 8.357, "b": 13.284, "c": 8.895, "beta": 108.98}, "sites": [["Fr", "4g", 0, 0.1548, 0], ["Fr", "4h", 0, 0.3026, 0.5], ["P", "4i", 0.445, 0, 0.8585], ["S", "4i", 0.3477, 0, 0.2202], ["S", "8j", 0.2001, 0.3715, 0.21]]}}, "notes_on_the_results": {"notes": ["The formation energy is relative to bcc Fr (a calculated form, as the solid has never been made), black P (measured enthalpies usually start from red P or else from white P, which lies higher) and orthorhombic S₈.", "The relaxed crystal is itself among the listed phases, one built by analogy with a form of Na₂PS₃.", "No moments survive from a start with parallel spins.", "The band gap is indirect, from Γ to the zone-boundary point k = (0, 0, 0.5). The least direct gap lies at the zone-boundary point k = (0, 0, 0.5). Here k is in the reciprocal axes of the conventional cell."]}, "run_times": {"relaxation_and_ground_state": ["The learned potential PET-MAD, first guess at the structure, which DFT may not use (12 atoms): 17 s on 4 vCPUs (AMD EPYC).", "r²SCAN+rVV10 single point, 2 runs (12 atoms): 32 s (16 k-points) and 84 s (3×3×3 k-mesh, spin-polarised) on 4 vCPUs (Intel Xeon).", "r²SCAN+rVV10 relaxation, 2 runs (12 atoms): 37 s (100 k-points, 2 steps) and 92 s (3×3×3 k-mesh, 7 steps) on 16 vCPUs (Intel Xeon).", "r²SCAN+rVV10 single point with band energies, 2 runs (12 atoms, 3×3×3 k-mesh): 19 s (bands at 23 k-points) and 32 s (bands at 78 k-points) on 16 vCPUs (Intel Xeon).", "r²SCAN+rVV10+SOC single point with band energies (12 atoms, 16 k-points, bands at 12 k-points): 78 s on 16 vCPUs (Intel Xeon).", "Together these used 78 vCPU-minutes."]}}